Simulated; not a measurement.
{"formula": "TcOF3", "space_group": "P2_12_12_1", "property": "effective masses", "method": {"name": "r²SCAN without spin–orbit coupling or phonons, as the bare bands' conductivity masses, averaged over each edge's carriers at 300 K", "program": "The DFT code and BoltzTraP2 26.3.1", "known_error": "We have no test on magnets or on bands as narrow as its holes', whose masses depend strongly on the functional, and whose real carriers often hop as small polarons."}, "notes": ["A carrier's mass is the harmonic mean over directions.", "The distance to the next band is the least at one k-point, among the states within 0.1 eV of the edge.", "The masses are averaged over magnetic domains.", "The moments are held in their order, which a real crystal may have lost at 300 K. Another order, even of nearly the same energy, can halve or double a heavy mass.", "The remaining notes are on the crystal's structure and ground state.", "r²SCAN can choose the wrong magnetic order, or give one to a crystal that really has none."], "caution": "Some of these results are doubtful; see the notes after them.", "values": {"electron_mass_mₑ": 0.9, "electron_masses_by_direction_mₑ": {"along b": 0.32, "along c": 8.9, "along a": 20}, "electron_density_of_states_mass_mₑ": 2.8, "effective_density_of_conduction_states_at_300_K_per_cm3": 1.2e+20, "distance_to_the_next_conduction_band_of_its_spin_eV": 0.0, "hole_mass_mₑ": 15, "hole_masses_by_direction_mₑ": {"along c": 13, "along a": 15, "along b": 18}, "hole_density_of_states_mass_mₑ": 9.8, "effective_density_of_valence_states_at_300_K_per_cm3": 7.6e+20, "distance_to_the_next_valence_band_of_its_spin_eV": 0.0}, "structure": {"cell": {"a": 4.946, "b": 5.453, "c": 9.032}, "sites": [["Tc", "4a", 0.1468, 0.1244, 0.1427], ["O", "4a", 0.0111, 0.3861, 0.2469], ["F", "4a", 0.0307, 0.8796, 0.7445], ["F", "4a", 0.177, 0.6385, 0.4981], ["F", "4a", 0.2154, 0.1057, 0.5121]], "relaxed_in": "r²SCAN", "starting_structure": "a guess, made by putting other elements into another crystal's structure, and relaxing or resizing it with learned potentials"}, "ground_state": {"method": "r²SCAN", "program": "dft", "energy_above_hull_meV_per_atom": 10, "magnetic_order": "antiferromagnetic"}, "notes_on_the_results": {"notes": ["HSE06 puts a band edge in another valley, so the masses may differ from these.", "The gap of these bands, 0.51 eV, is well under HSE06's, 1.53, so their edges may be other states than the real ones, or have other shapes.", "The magnetic cell is twice as large as the crystal's primitive cell. That folds the bands, so the next band can be the same one, brought from another wavevector.", "The remaining notes are on the crystal's structure and ground state.", "In its magnetic order, a distortion strains the crystal by up to 0.3% and shifts atoms by up to 0.03 Å, which is averaged out in the structure that is given.", "Without a U, the gap in r²SCAN of a compound with moments on an open d shell can be several times too narrow."]}, "run_times": {"this_property": ["r²SCAN single point with band energies, 6 runs (40 atoms, 80 k-points, spin-polarised): from 72 s (bands at 39 k-points) to 8.8 min (bands at 320 k-points) on 16 vCPUs (Intel Xeon), summing to 35 min.", "BoltzTraP2, band interpolation and Boltzmann transport (40 atoms, 24 bands, 807 irreducible k-points): 30 s on 4 vCPUs (AMD EPYC).", "Together these used 9.5 vCPU-hours."]}}